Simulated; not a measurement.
{"property": "ideal shear strength", "host": "CoAl", "host_structure": "B2", "load": "shear on (1 1 0) along [0 0 1]", "series": ["Ideal strengths of B2 CoAl", "The ideal strength of B2 crystals in shear on (1 1 0) along [0 0 1]"], "definition": "The crystal's (1 1 0) planes, whose normal is z, are sheared evenly towards [0 0 1], which is x, with its atoms and the other five stresses relaxed. The ideal strength is the first peak of the true stress against the engineering strain, along a path that keeps the cell's periodicity and the symmetry that the load leaves. It is an upper bound for a crystal with no defects, and real ones usually fail far below it.", "method": "r²SCAN, PBEsol and RPBE each relaxed the crystal and followed its own path, in VASP 6.6.1 (a patched build), in a cell of 2 atoms with 6,750 k-points and Methfessel–Paxton smearing of 0.2 eV. All values are from plane waves to 600 eV and the PAW datasets Co_sv_GW and Al. Stresses were corrected for the basis's Pulay stress. An optimiser of ours relaxed whatever the load's symmetry leaves free, until what was left should change the stress by about 1% or 0.02 GPa, though a point, even the peak, can be some 6% high where the crystal is about to give way. The highest point was then nudged, within that symmetry, and relaxed again more tightly. A fall of under 2% or 0.12 GPa isn't counted as a peak. The peak is the highest calculated point, so its strain can be off by half a step, and its stress can be about 2% low. The runs had no spin. r²SCAN's path was tested near its highest stress, and further back if it was unstable there. The test took the phonons by finite displacements (Phonopy), at the 16 wavevectors of a supercell of 32 atoms with 192 k-points, and long waves in every direction from the elastic constants under that stress. It misses instabilities at other wavevectors, and any that has healed by that strain. Wavevectors are in the conventional cell's reciprocal vectors. There is no spin–orbit coupling, zero-point motion or temperature.", "known_errors": "On the cases calculated so far, the main method missed its check against published measurements, most of them taken from abstracts or at second hand: a crystal's lowest limit in shear differed from the stress at an indenter's first pop-in by 38% (1.9 GPa) at the median of 22 crystals, and was the higher in 12, and the order was right in 83% of the pairs whose measurements differ by over 30%. In a sample of cases, a finer k-mesh with less smearing moved most peaks by under 1%, but several metals' by up to 7%. Where a curve pauses, the mesh can also decide whether that pause counts as the first peak, and so change the value severalfold. Single points in a second code, our DFT code, on the same structures gave most peak stresses within 2%, and all over 1 GPa within 6%. A metal's first slope is less certain than its peak. ", "doubts": ["Some of these results are doubtful; see the notes after them."], "peak_stress_GPa": {"r2SCAN": 26.2, "PBEsol": 22.8, "RPBE": 20.2}, "agreement": "The methods span 6 GPa, or 26% of their mean size.", "strain_at_the_peak_percent": {"r2SCAN": 28.0, "PBEsol": 28.0, "RPBE": 28.0}, "how_the_path_ends": {"r2SCAN, PBEsol and RPBE": "The stress passes through a smooth peak."}, "earlier_instability": "In r²SCAN no tested phonon or long wave is clearly unstable at a strain of 24.5%, where the stress is 98% of its highest.", "peak_stress_over_modulus_under_this_load_r2SCAN": 0.159, "unstrained_crystal": {"space_group": "Pm-3m (221)", "conventional_cell_to_which_the_indices_refer": {"r2SCAN": {"a_ang": 2.82}, "PBEsol": {"a_ang": 2.824}, "RPBE": {"a_ang": 2.873}}, "modulus_under_this_load_from_the_elastic_constants_r2SCAN_GPa": 165, "the_same_from_a_parabola_through_the_path's_first_three_points_r2SCAN_GPa": 165, "structure_r2SCAN": {"cell_ang": [[0.0, 1.994, 1.994], [0.0, -1.994, 1.994], [2.82, 0.0, 0.0]], "atoms_ang": ["Co 0.000 0.000 0.000", "Al 1.410 0.000 1.994"]}}, "path_r2SCAN": {"columns": ["strain_percent", "stress_GPa", "energy_meV_per_atom", "volume_change_percent", "strain_along_z_percent", "the_Co–Al_bond_that_stretches_most_ang"], "rows": ["0.0 | 0.0 | 0.0 | 0.0 | 0.0 | 2.442", "1.4 | 2.31 | 1.1 | 0.0 | 0.0 | 2.459", "3.5 | 5.72 | 7.0 | 0.1 | 0.2 | 2.485", "7.0 | 11.1 | 27.7 | 0.4 | 0.7 | 2.534", "10.5 | 15.8 | 60.7 | 0.9 | 1.4 | 2.588", "14.0 | 19.7 | 104.3 | 1.5 | 2.4 | 2.645", "17.5 | 22.6 | 156.2 | 2.3 | 3.5 | 2.706", "21.0 | 24.5 | 214.0 | 3.1 | 4.8 | 2.768", "24.5 | 25.7 | 275.3 | 4.1 | 6.2 | 2.833", "28.0 | 26.2 | 338.8 | 5.1 | 7.6 | 2.897", "31.5 | 25.8 | 402.3 | 6.2 | 9.0 | 2.962", "35.0 | 24.9 | 464.9 | 7.2 | 10.4 | 3.026"]}, "tests_of_stability_r2SCAN": {"columns": ["strain_percent", "lowest_phonon", "stiffness_of_the_softest_long_wave_GPa"], "rows": ["24.5 | 1.51 THz at q = (0.5, 0.5, 0) | 7.2"]}, "path_PBEsol_strain_percent_and_stress_GPa": "0.0 0.0; 1.4 2.13; 3.5 5.26; 7.0 10.2; 10.5 14.4; 14.0 17.9; 17.5 20.3; 21.0 21.9; 24.5 22.7; 28.0 22.8; 31.5 22.3; 35.0 21.3", "path_RPBE_strain_percent_and_stress_GPa": "0.0 0.0; 1.4 1.9; 3.5 4.69; 7.0 9.04; 10.5 12.8; 14.0 15.9; 17.5 18.0; 21.0 19.4; 24.5 20.1; 28.0 20.2; 31.5 19.7", "at_the_highest_stress_r2SCAN": {"space_group": "C2/m (12)", "stresses_xx_yy_zz_yz_xz_xy_GPa_tension_positive": [0.01, 0.01, 0.02, 0.0, 26.2, 0.0], "bonds_in_the_cell_with_their_lengths_unstrained_and_here_ang": ["2 Co–Al: 2.44 to 2.90", "2 Co–Co: 2.82 to 2.97", "2 Al–Al: 2.82 to 2.97", "4 Co–Al: 2.44 to 2.42", "1 Co–Co: 2.82 to 2.78", "1 Al–Al: 2.82 to 2.78", "2 Co–Al: 2.44 to 2.30"], "structure": {"cell_ang": [[0.558, 1.977, 2.145], [0.558, -1.977, 2.145], [2.779, 0.0, 0.0]], "atoms_ang": ["Co 0.000 0.000 0.000", "Al 1.948 0.000 2.145"]}}, "notes_on_the_results": {"doubts": ["At the highest stress, r²SCAN has a state with moments of up to 0.49 μB that is 14.9 meV an atom lower. On the same structure its stress is about 23.9 GPa, against 26.2 without spin.", "That order isn't included."]}, "run_times": ["r²SCAN relaxation of the crystal, in VASP (2 atoms): 185 s on 16 vCPUs (Intel Xeon).", "r²SCAN relaxations along the path, in VASP, 2 runs (2 atoms): 842 to 1,252 s each on 16 vCPUs (AMD EPYC, Intel Xeon).", "r²SCAN single point at the peak, and a trial of moments, in VASP (2 atoms): 487 s on 16 vCPUs (AMD EPYC).", "r²SCAN phonons and stiffness of the unstrained crystal, in VASP (32 atoms): 1,684 s on 32 vCPUs (AMD EPYC).", "r²SCAN phonons and stiffness of the strained crystal, in VASP (32 atoms): 27,170 s on 32 vCPUs (AMD EPYC).", "PBEsol relaxation of the crystal, in VASP (2 atoms): 27 s on 16 vCPUs (Intel Xeon).", "PBEsol relaxations along the path, in VASP (2 atoms): 579 s on 16 vCPUs (Intel Xeon).", "RPBE relaxation of the crystal, in VASP (2 atoms): 32 s on 16 vCPUs (Intel Xeon).", "RPBE relaxations along the path, in VASP (2 atoms): 894 s on 16 vCPUs (AMD EPYC)."]}